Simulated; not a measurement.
{"series": "Selective deposition: InCp [(cyclopentadienyl)indium] on a layer of each inhibitor on bare TiN(100)", "what_changes": "the inhibitor", "about": "These values are gathered from the members' own records, and the series may have further members that aren't given here. A pair of members is compared in the methods that have both. The methods disagree on it if two put it in opposite orders, each by more than any stated margin, and it's otherwise too close to tell if one is within that margin. Signs are counted likewise. A percentage is null where the mean size is within the margin. Agreement between methods doesn't show that they're right.", "quantities": [{"quantity": "the whole precursor's adsorption energy on the full layer, in eV", "methods_and_checks": ["Plane-wave PAW DFT on slabs in the DFT code. Learned potentials proposed the structures, r²SCAN+rVV10 converged them, and any other method is a single point on those. Energies have no zero-point terms. Each member has the fastest of its searched reactions, by transition-state theory at 250 °C and 10 Pa, so the sort can change along the series. A product can fall back until its by-product leaves, or until a further step uses it up, which is assumed to take a second. An H atom that splits off an arriving molecule on a metal is assumed not to return. The layer is one packing in a small periodic cell, on an ideal slab, and a missing molecule repeats in every cell. A real layer has a range of gaps, and boundaries and dirt, and can spread aside to make room. A co-reactant can also change it, as by hydrolysing a silane's remaining ligands. So these numbers don't say whether a real film grows. No barrier in a layer has been checked against a measurement. Forty cases on layers were searched again, from another seed and with twice the effort. In r²SCAN+rVV10, 76 bound states moved by 0.06 eV on average (5% of the binding), and three were lower by 0.2 to 0.9 eV. 126 reactions' tops moved by 0.15 eV (13% of their mean distance from the gas's level): 12 were lower by 0.2 to 1.3 eV, and 14 higher by 0.2 to 1.0. So the fastest rate at 250 °C moved over a hundredfold on 17 of 75 faces. Both searches share their potentials and their rules for sites, and can miss the same path. These are calculated steps on ideal slabs, and no forecast of whether or where a film grows, even where the methods agree. A rule that we built on such steps called 22 of 50 published cases of selective deposition rightly (44%), where always saying “no selectivity” gets 25."], "members": [{"member": "aniline", "r²SCAN+rVV10": -0.29, "rev-vdW-DF2": -0.26, "optB88-vdW": -0.38}]}, {"quantity": "the energy of the fastest reaction's top on the full layer, from the reactants, in eV", "methods_and_checks": ["Plane-wave PAW DFT on slabs in the DFT code. Learned potentials proposed the structures, r²SCAN+rVV10 converged them, and any other method is a single point on those. Energies have no zero-point terms. Each member has the fastest of its searched reactions, by transition-state theory at 250 °C and 10 Pa, so the sort can change along the series. A product can fall back until its by-product leaves, or until a further step uses it up, which is assumed to take a second. An H atom that splits off an arriving molecule on a metal is assumed not to return. The layer is one packing in a small periodic cell, on an ideal slab, and a missing molecule repeats in every cell. A real layer has a range of gaps, and boundaries and dirt, and can spread aside to make room. A co-reactant can also change it, as by hydrolysing a silane's remaining ligands. So these numbers don't say whether a real film grows. No barrier in a layer has been checked against a measurement. Forty cases on layers were searched again, from another seed and with twice the effort. In r²SCAN+rVV10, 76 bound states moved by 0.06 eV on average (5% of the binding), and three were lower by 0.2 to 0.9 eV. 126 reactions' tops moved by 0.15 eV (13% of their mean distance from the gas's level): 12 were lower by 0.2 to 1.3 eV, and 14 higher by 0.2 to 1.0. So the fastest rate at 250 °C moved over a hundredfold on 17 of 75 faces. Both searches share their potentials and their rules for sites, and can miss the same path. These are calculated steps on ideal slabs, and no forecast of whether or where a film grows, even where the methods agree. A rule that we built on such steps called 22 of 50 published cases of selective deposition rightly (44%), where always saying “no selectivity” gets 25."], "members": [{"member": "aniline", "note": "[C₆H₆N]* + InCp → C₅H₅* + [C₆H₆N]In, where the inhibitor's group is in square brackets. Its top is a constrained structure, and no saddle.", "r²SCAN+rVV10": 3.7, "rev-vdW-DF2": 3.96, "optB88-vdW": 3.81}]}, {"quantity": "the whole precursor's adsorption energy on the layer with one molecule missing, in eV", "methods_and_checks": ["Plane-wave PAW DFT on slabs in the DFT code. Learned potentials proposed the structures, r²SCAN+rVV10 converged them, and any other method is a single point on those. Energies have no zero-point terms. Each member has the fastest of its searched reactions, by transition-state theory at 250 °C and 10 Pa, so the sort can change along the series. A product can fall back until its by-product leaves, or until a further step uses it up, which is assumed to take a second. An H atom that splits off an arriving molecule on a metal is assumed not to return. The layer is one packing in a small periodic cell, on an ideal slab, and a missing molecule repeats in every cell. A real layer has a range of gaps, and boundaries and dirt, and can spread aside to make room. A co-reactant can also change it, as by hydrolysing a silane's remaining ligands. So these numbers don't say whether a real film grows. No barrier in a layer has been checked against a measurement. Forty cases on layers were searched again, from another seed and with twice the effort. In r²SCAN+rVV10, 76 bound states moved by 0.06 eV on average (5% of the binding), and three were lower by 0.2 to 0.9 eV. 126 reactions' tops moved by 0.15 eV (13% of their mean distance from the gas's level): 12 were lower by 0.2 to 1.3 eV, and 14 higher by 0.2 to 1.0. So the fastest rate at 250 °C moved over a hundredfold on 17 of 75 faces. Both searches share their potentials and their rules for sites, and can miss the same path. These are calculated steps on ideal slabs, and no forecast of whether or where a film grows, even where the methods agree. A rule that we built on such steps called 22 of 50 published cases of selective deposition rightly (44%), where always saying “no selectivity” gets 25."], "members": [{"member": "aniline", "r²SCAN+rVV10": -0.52, "rev-vdW-DF2": -0.45, "optB88-vdW": -0.64}]}, {"quantity": "the energy of the fastest reaction's top on the layer with one molecule missing, from the reactants, in eV", "methods_and_checks": ["Plane-wave PAW DFT on slabs in the DFT code. Learned potentials proposed the structures, r²SCAN+rVV10 converged them, and any other method is a single point on those. Energies have no zero-point terms. Each member has the fastest of its searched reactions, by transition-state theory at 250 °C and 10 Pa, so the sort can change along the series. A product can fall back until its by-product leaves, or until a further step uses it up, which is assumed to take a second. An H atom that splits off an arriving molecule on a metal is assumed not to return. The layer is one packing in a small periodic cell, on an ideal slab, and a missing molecule repeats in every cell. A real layer has a range of gaps, and boundaries and dirt, and can spread aside to make room. A co-reactant can also change it, as by hydrolysing a silane's remaining ligands. So these numbers don't say whether a real film grows. No barrier in a layer has been checked against a measurement. Forty cases on layers were searched again, from another seed and with twice the effort. In r²SCAN+rVV10, 76 bound states moved by 0.06 eV on average (5% of the binding), and three were lower by 0.2 to 0.9 eV. 126 reactions' tops moved by 0.15 eV (13% of their mean distance from the gas's level): 12 were lower by 0.2 to 1.3 eV, and 14 higher by 0.2 to 1.0. So the fastest rate at 250 °C moved over a hundredfold on 17 of 75 faces. Both searches share their potentials and their rules for sites, and can miss the same path. These are calculated steps on ideal slabs, and no forecast of whether or where a film grows, even where the methods agree. A rule that we built on such steps called 22 of 50 published cases of selective deposition rightly (44%), where always saying “no selectivity” gets 25."], "members": [{"member": "aniline", "note": "[C₆H₅N]H* + InCp → [C₆H₅N]In* + CpH, where the inhibitor's group is in square brackets.", "r²SCAN+rVV10": 0.86, "rev-vdW-DF2": 1.05, "optB88-vdW": 0.87}]}]}